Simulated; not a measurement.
{"formula": "FrAu3S2", "space_group": "P-3m1", "property": "Bader charges", "method": {"name": "r²SCAN+rVV10, with Bader's analysis of the density", "program": "our DFT code", "known_error": "In our tests on over 100 crystals, our DFT code's and VASP's mean charges of an element differed by 0.01 e in the median, and by about 0.3 e at most, in perchlorates, where our DFT code's match a calculation with all the electrons."}, "notes": ["A Bader charge is not an oxidation state: in a salt it's usually smaller, and in an alloy it also counts how the atoms share the space.", "Our own script averages the atoms' charges, and gives any maximum of the density on a bond between two like atoms of a non-metal or metalloid to those atoms.", "The values leave out spin–orbit coupling.", "The remaining notes are on the crystal's structure and ground state.", "Nearly all the compounds of Fr from which the hull is built are copies of like elements' compounds, so a missing competing phase is likelier than usual.", "The gap in r²SCAN+rVV10 is typically 20 to 30% too narrow, by our tests.", "With spin–orbit coupling a gap in r²SCAN+rVV10 is usually too narrow, so it needn't be nearer the real one than the gap without."], "structure": {"cell": {"a": 6.307, "c": 4.964}, "sites": [["Fr", "1a", 0, 0, 0], ["Au", "3f", 0.5, 0, 0.5], ["S", "2d", "1/3", "2/3", 0.2083]], "relaxed_in": "r²SCAN+rVV10", "starting_structure": "a guess, made by putting other elements into another crystal's structure, with its cell estimated from like compounds, by learned potentials and a fit to DFT's volumes"}, "values": {"mean_charges_e": {"Fr": 0.84, "Au": 0.03, "S": -0.47}, "mean_basin_volumes_Å3": {"Fr": 40.2, "Au": 27.7, "S": 23.9}}, "ground_state": {"method": "r²SCAN+rVV10", "program": "our DFT code", "energy_above_hull_meV_per_atom": 0, "magnetic_order": "none"}, "run_times": {"this_property": ["Our DFT code, r²SCAN+rVV10 single point with Bader charges (6 atoms, 252 k-points): 27 s on 4 vCPUs (Intel Xeon)."]}}